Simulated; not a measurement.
{"formula": "CsTcF8", "space_group": "P4/nmm", "property": "Bader charges", "method": {"name": "r²SCAN, with Bader's analysis of the density", "program": "our DFT code", "known_error": "In our tests on over 100 crystals, our DFT code's and VASP's mean charges of an element differed by 0.01 e in the median, and by about 0.3 e at most, in perchlorates, where our DFT code's match a calculation with all the electrons."}, "notes": ["A Bader charge is not an oxidation state: in a salt it's usually smaller, and in an alloy it also counts how the atoms share the space.", "Our own script averages the atoms' charges, and gives any maximum of the density on a bond between two like atoms of a non-metal or metalloid to those atoms.", "The remaining notes are on the crystal's structure and ground state.", "The gap of a halide in r²SCAN is typically 25 to 35% too narrow, by our tests."], "structure": {"origin_choice": 2, "cell": {"a": 7.867, "c": 5.063}, "sites": [["Cs", "2a", 0.75, 0.25, 0], ["Tc", "2c", 0.25, 0.25, 0.3823], ["F", "8i", 0.25, 0.0466, 0.5807], ["F", "8j", 0.1067, 0.1067, 0.1767]], "relaxed_in": "r²SCAN", "starting_structure": "a guess, made by putting other elements into another crystal's structure, and relaxing or resizing it with learned potentials"}, "values": {"mean_charges_e": {"Cs": 0.97, "Tc": 3.12, "F": -0.51}, "mean_basin_volumes_Å3": {"Cs": 34.5, "Tc": 7.4, "F": 14.3}}, "ground_state": {"method": "r²SCAN", "program": "our DFT code", "energy_above_hull_meV_per_atom": 0, "magnetic_order": "none"}, "run_times": {"this_property": ["Our DFT code, r²SCAN single point with Bader charges (20 atoms, 128 k-points): 37 s on 4 vCPUs (Intel Xeon)."]}}